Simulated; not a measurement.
{"formula": "Rb2OsF8", "space_group": "Imm2", "property": "orbital make-up of the electronic states", "method": {"name": "r²SCAN, with Löwdin's projections of the states", "program": "our DFT code", "known_error": "In our tests on 61 crystals, our DFT code and VASP agreed within 0.05 eV on a centre and 1 point on a share nine times in ten, but another choice of orbitals often changes a share by 10 to 60% of itself, and typically moves a centre by 0.1 eV, or by 0.3 for an early metal's d and 0.7 for a metal's p."}, "notes": ["Our DFT code projects the states on free atoms' orbitals, made orthogonal by Löwdin's method, and our own script averages over energy, so counts and shares are approximate.", "A shell's centre is the mean energy of the middle 80% of its filled states, over all its element's atoms, and its marks are the means around their 10% and 90% points. Its count includes its share of the bonds, so a formally empty shell has one too.", "What a shell has below the lowest energy that is counted, as in the 2s bands of N, O and F, is left out, so its count can be short.", "Energies are from the valence-band top, and states are counted down to −12 eV, or −17 for Rb 4p. A shell may have gaps between its marks, so its centre is a mean and needn't be a level. Weight in a distant band can pull a mark far out, and the centre too.", "The shares of the highest filled and the lowest empty state are means over any states that are degenerate with them. Those within 0.3 eV can differ, since a flatter band nearby can outweigh that state.", "The rest of the states lies in shells that aren't named, such as most elements' outer s, or in no orbital, as between the atoms. Most metals' empty p shells aren't projected on, so their neighbours' counts and shares take in part of that weight.", "These states are calculated without spin–orbit coupling, which would split Os 5d and Rb 4p.", "The remaining notes are on the crystal's structure and ground state.", "The gap of a halide in r²SCAN is typically 25 to 35% too narrow, by our tests.", "With spin–orbit coupling a gap in r²SCAN is usually too narrow, so it needn't be nearer the real one than the gap without."], "structure": {"cell": {"a": 6.006, "b": 11.999, "c": 5.142}, "sites": [["Rb", "4d", 0, 0.3247, 0], ["Os", "2a", 0, 0, 0.1041], ["F", "4c", 0.2727, 0, 0.2979], ["F", "4d", 0, 0.1372, 0.3111], ["F", "8e", 0.1942, 0.0988, 0.9093]], "relaxed_in": "r²SCAN", "starting_structure": "a guess, made by putting other elements into another crystal's structure, and relaxing or resizing it with learned potentials"}, "values": {"filled_shells": {"Rb 4p": {"electrons_per_atom": 6.0, "centre_eV": -9.13, "lower_mark_eV": -9.3, "upper_mark_eV": -8.6}, "Os 5d": {"electrons_per_atom": 4.7, "centre_eV": -5.52, "lower_mark_eV": -7.4, "upper_mark_eV": -0.1}, "F 2p": {"electrons_per_atom": 5.5, "centre_eV": -4.14, "lower_mark_eV": -7.0, "upper_mark_eV": -2.5}}, "shares_within_0.3_eV_of_the_valence_band_top_percent": {"Os 5d": 63, "F 2p": 34, "the rest": 2}, "shares_within_0.3_eV_of_the_conduction_band_bottom_percent": {"Os 5d": 56, "F 2p": 40, "the rest": 4}, "shares_of_the_highest_filled_state_percent": {"Os 5d": 63, "F 2p": 35, "the rest": 2}, "shares_of_the_lowest_empty_state_percent": {"Os 5d": 56, "F 2p": 39, "the rest": 5}}, "ground_state": {"method": "r²SCAN", "program": "our DFT code", "energy_above_hull_meV_per_atom": 2, "magnetic_order": "none"}, "notes_on_the_results": {"notes": ["The highest energy at which Rb 4p holds most of the states is −8.97 eV, and the next band begins 1.50 eV above that."]}, "run_times": {"this_property": ["Our DFT code, r²SCAN single point with density of states (11 atoms, 6×6×6 k-mesh, 12×12×12 k-mesh for the density of states): 57 s on 16 vCPUs (Intel Xeon)."]}}